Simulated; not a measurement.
{"formula": "GdPdSbO6", "space_group": "P312", "property": "Bader charges", "method": {"name": "r²SCAN, with Bader's analysis of the density", "program": "our DFT code", "known_error": "In our tests on over 100 crystals, our DFT code's and VASP's mean charges of an element differed by 0.01 e in the median, and by about 0.3 e at most, in perchlorates, where our DFT code's match a calculation with all the electrons."}, "notes": ["A Bader charge is not an oxidation state: in a salt it's usually smaller, and in an alloy it also counts how the atoms share the space.", "Our own script averages the atoms' charges, and gives any maximum of the density on a bond between two like atoms of a non-metal or metalloid to those atoms.", "The values leave out spin–orbit coupling.", "The remaining notes are on the crystal's structure and ground state.", "The gap in r²SCAN is typically 20 to 30% too narrow, by our tests.", "r²SCAN can choose the wrong magnetic order, or give one to a crystal that really has none."], "caution": "The crystal's structure or ground state is in some doubt; see the notes after the results.", "values": {"mean_charges_e": {"Gd": 2.29, "Pd": 1.53, "Sb": 3.04, "O": -1.14}, "mean_basin_volumes_Å3": {"Gd": 15.1, "Pd": 10.8, "Sb": 8.9, "O": 13.6}}, "structure": {"cell": {"a": 5.199, "c": 4.969}, "sites": [["Gd", "1a", 0, 0, 0], ["Pd", "1d", "1/3", "2/3", 0.5], ["Sb", "1f", "2/3", "1/3", 0.5], ["O", "6l", 0.3607, 0.0015, 0.28]], "relaxed_in": "r²SCAN", "starting_structure": "a guess, made by putting other elements into another crystal's structure, and relaxing or resizing it with learned potentials"}, "ground_state": {"method": "r²SCAN", "program": "our DFT code", "energy_above_hull_meV_per_atom": 0, "magnetic_order": "ferromagnetic", "kind_of_order_is_decided_in_this_method": false}, "notes_on_the_results": {"notes": ["The remaining notes are on the crystal's structure and ground state.", "The magnetic order is undecided, since the lowest states are too close to rank with confidence."]}, "run_times": {"this_property": ["Our DFT code, r²SCAN single point with Bader charges (9 atoms, 384 k-points, spin-polarised): 2.9 min on 4 vCPUs (Intel Xeon)."]}}